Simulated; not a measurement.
{"formula": "Sc3Pd", "space_group": "Pnma", "property": "Bader charges", "method": {"name": "r²SCAN, with Bader's analysis of the density", "program": "our DFT code", "known_error": "In our tests on over 100 crystals, our DFT code's and VASP's mean charges of an element differed by 0.01 e in the median, and by about 0.3 e at most, in perchlorates, where our DFT code's match a calculation with all the electrons."}, "notes": ["A Bader charge is not an oxidation state: in a salt it's usually smaller, and in an alloy it also counts how the atoms share the space.", "Our own script averages the atoms' charges, and gives any maximum of the density on a bond between two like atoms of a non-metal or metalloid to those atoms.", "Electrons between the atoms, as in an electride, count as an atom's unless the density has a maximum there."], "caution": "Some of these results are doubtful; see the notes after them.", "values": {"mean_charges_e": {"Sc": null, "Pd": -3.01}, "mean_basin_volumes_Å3": {"Sc": 15.4, "Pd": 37.1}, "electrons_outside_the_atoms_per_formula_unit": null}, "structure": {"cell": {"a": 6.383, "b": 8.871, "c": 6.151}, "sites": [["Sc", "4c", 0.0189, 0.25, 0.1023], ["Sc", "8d", 0.193, 0.0522, 0.6964], ["Pd", "4c", 0.4238, 0.25, 0.9739]], "relaxed_in": "r²SCAN", "starting_structure": "a guess, made by putting other elements into a structure that a learned potential had relaxed, and scaling its cell"}, "ground_state": {"method": "r²SCAN", "program": "our DFT code", "energy_above_hull_meV_per_atom": 35, "magnetic_order": "none"}, "notes_on_the_results": {"notes": ["The density has maxima away from the nuclei, whose 0.45 electrons per formula unit belong to no atom.", "Some are so faint that a small change of the density could remove them. Sc has +1.16 e with them and about +1.00 without, so its charge is not settled.", "The basins leave out 4% of the cell, where the density is under 0.001 electrons per bohr³ or belongs to no atom."]}, "run_times": {"this_property": ["Our DFT code, r²SCAN single point with Bader charges (16 atoms, 240 k-points): 19 s on 16 vCPUs (AMD EPYC)."]}}